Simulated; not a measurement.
{"property": "segregation of a dopant, solute or vacancy to a planar fault", "host": "Ge", "host_structure": "diamond-cubic", "fault": "coherent twin boundary on (1 1 1)", "guest": "P on a site of Ge, neutral, with its carrier, as in a heavily doped crystal", "series": ["Guests on sites of Ge at the coherent twin boundary on (1 1 1) in diamond-cubic Ge"], "definition": "A segregation energy is that of the cell with the guest at a site, less that with it at the reference, 7.8 Å from the fault's middle. A negative one means that the fault binds the guest. The record is for this charge alone, which needn't be the stable one. The dopant's carrier stays in the cell, at 1.8×10²⁰ per cm³, so a shallow one stands for a heavily doped crystal, and not for a lone neutral dopant.", "method": "r²SCAN in VASP 6.6.1, with plane waves and PAW, in a fixed periodic cell of 240 sites, in which the faults lie 16 Å apart and the guest 13.9 Å from its images. The learned potential PET-MAD, which knows no charge, relaxed 20 starts, with the guest or its neighbours pushed off each site. r²SCAN relaxed every atom, from each ideal site, shaken and without symmetry. It took the PAW files Ge and P, and our own optimiser moved the atoms. Any Bader charges are critic2's, on VASP's grid, and any moments are within the PAW spheres. The plane waves had a cutoff of 350 eV, with Gaussian smearing of 0.05 eV, and energies are taken to zero width. It was relaxed on 3×3×1 k-points, and its energy is on 5×5×2. Each final structure was run with and without spin, on the coarser mesh, unless it had closed shells and a gap of over 0.4 eV, and the lower state kept. HSE06 and PBEsol repeated the main sites as single points on r²SCAN's structures, at 350 and 350 eV. The structures were scaled by 1.004 for PBEsol, which brings the pure host to that functional's own volume. HSE06 began from r²SCAN's spin, at the one k-point (¼, ¼, ¼) and with a coarser grid for the orbitals, and its energies add r²SCAN's change from those to its own mesh and grid. There is no spin–orbit coupling, and no vibration or temperature. Neighbours are listed out to 3.00 Å, or to 1.22 times the nearest one's distance if that is more. The clean fault's and the perfect crystal's values are from smaller cells, with their own meshes and cutoffs.", "known_errors": "No segregation energy has been checked against a measurement. Wider or longer cells moved ten guests' energies by 0.003 eV (3%) on average, and at most by 0.019. A search with about three times the starts, and harder shakes, changed one of 32 cases drawn at random by over 0.01 eV: an interstitial H, by 0.08. None of those guests had a lone pair. Any checks and tests that are quoted were made in another program, our DFT code, on like cells. On 33 cases in semiconductors, the two programs' segregation energies differed on average by 0.005 eV (2%) in r²SCAN and 0.004 (2%) in HSE06, and at most by 0.04 of 1.5 eV.", "doubts": ["Some of these results are doubtful; see the notes after them."], "segregation_energy_on_the_site_nearest_the_fault's_middle_eV": {"r2SCAN": -0.029, "HSE06": -0.031, "PBEsol": -0.029}, "agreement": "The methods agree on the sign. They span 0.002, or 7% of their mean size.", "lowest_site_near_the_fault": {"height_ang": -2.06, "segregation_energy_eV": {"r2SCAN": -0.035, "HSE06": -0.037, "PBEsol": -0.029}}, "sites": [{"height_ang": -1.24, "segregation_energy_eV": {"r2SCAN": -0.029, "HSE06": -0.031, "PBEsol": -0.029}, "r2SCAN": {"without_the_guest": {"stacking": "hexagonal", "neighbours_ang": "3 Ge at 2.460, 1 Ge at 2.479"}, "neighbours_ang": "3 Ge at 2.430, 1 Ge at 2.452", "move_off_the_site_ang": 0.01, "bader_charge_e": -0.6, "segregation_on_the_coarser_mesh_eV": -0.018}}, {"height_ang": -2.06, "segregation_energy_eV": {"r2SCAN": -0.035, "HSE06": -0.037, "PBEsol": -0.029}, "r2SCAN": {"without_the_guest": {"stacking": "cubic", "neighbours_ang": "4 Ge at 2.459"}, "neighbours_ang": "4 Ge at 2.430", "move_off_the_site_ang": 0.0, "bader_charge_e": -0.6, "segregation_on_the_coarser_mesh_eV": -0.019}}, {"height_ang": -4.52, "segregation_energy_eV": {"r2SCAN": 0.006}, "r2SCAN": {"without_the_guest": {"stacking": "cubic", "neighbours_ang": "4 Ge at 2.458"}, "neighbours_ang": "1 Ge at 2.427, 3 Ge at 2.432", "move_off_the_site_ang": 0.0, "bader_charge_e": -0.6, "segregation_on_the_coarser_mesh_eV": 0.01}}, {"height_ang": -5.33, "segregation_energy_eV": {"r2SCAN": 0.0}, "r2SCAN": {"without_the_guest": {"stacking": "cubic", "neighbours_ang": "4 Ge at 2.459"}, "neighbours_ang": "4 Ge at 2.431", "move_off_the_site_ang": 0.0, "bader_charge_e": -0.6, "segregation_on_the_coarser_mesh_eV": 0.003}}, {"height_ang": -7.79, "role": "the reference", "stands_at_eV": 0.0, "r2SCAN": {"without_the_guest": {"stacking": "cubic", "neighbours_ang": "4 Ge at 2.459"}, "neighbours_ang": "4 Ge at 2.432", "move_off_the_site_ang": 0.0, "bader_charge_e": -0.6}}], "relaxation_volume_at_the_reference_from_the_cell's_pressure_r2SCAN_ang3": 2.4, "clean_fault_r2SCAN": {"energy_mJ_per_m2": 33.8, "expansion_along_the_normal_ang": 0.009, "volume_for_each_site_ang3": 22.92}, "perfect_crystal_r2SCAN": {"space_group": "Fd-3m (227)", "unstrained_cell_to_which_the_indices_refer": {"a_ang": 5.68, "b_ang": 5.68, "c_ang": 5.68, "alpha": 90.0, "beta": 90.0, "gamma": 90.0}, "bulk_modulus_at_fixed_shape_and_sites_GPa": 73, "unstrained_gap_on_its_own_denser_mesh_eV": 0.37}, "structures_r2SCAN": {"about": "The atoms are those nearest the guest, in Å from it, with z along the fault's normal.", "cell_ang": [[12.049, -6.957, 0.0], [0.0, 13.913, 0.0], [0.0, 0.0, 32.812]], "at_a_height_of_-1.24_ang": ["P 0.000 0.000 0.000", "Ge 1.987 1.147 -0.802", "Ge 0.001 -2.294 -0.802", "Ge -1.986 1.147 -0.803", "Ge 0.001 0.001 2.452", "Ge -1.986 1.147 -3.273", "Ge 1.988 1.147 -3.273", "Ge 0.001 -2.295 -3.273", "Ge -2.022 -3.459 0.023", "Ge -4.006 -0.023 0.022", "Ge -1.983 3.481 0.022", "Ge 1.985 3.481 0.022", "Ge 4.007 -0.022 0.022", "Ge 2.023 -3.458 0.022", "Ge 0.001 -2.330 3.280", "Ge -2.018 1.166 3.281", "Ge 2.020 1.166 3.280"], "at_the_reference": ["P 0.000 0.000 0.000", "Ge 0.000 -0.001 2.431", "Ge 1.987 1.146 -0.806", "Ge 0.001 -2.295 -0.806", "Ge -1.987 1.147 -0.807", "Ge 0.000 -2.294 -3.279", "Ge -1.987 1.147 -3.280", "Ge 1.987 1.147 -3.280", "Ge 2.019 -1.166 3.258", "Ge 0.000 2.330 3.258", "Ge 1.986 3.480 0.016", "Ge 4.007 -0.020 0.015", "Ge -2.019 -1.165 3.259", "Ge -2.020 -3.461 0.015", "Ge -4.007 -0.020 0.015", "Ge 2.021 -3.461 0.015", "Ge -1.987 3.480 0.015"]}, "notes_on_the_results": {"doubts": ["In HSE06 a structure had a closed gap at its one k-point."]}, "run_times": ["r²SCAN relaxation of the perfect crystal, in VASP (2 atoms): 169 s on 16 vCPUs (AMD EPYC).", "r²SCAN relaxation of a fault, with single points of it and of the perfect crystal, in VASP (20 atoms): 282 s on 32 vCPUs (AMD EPYC).", "a search of a guest's sites and forms on the learned potential PET-MAD (240 atoms): 72 s on 16 vCPUs (Intel Xeon).", "r²SCAN runs of the wide cell without a guest, in VASP, 2 runs (240 atoms): 2,790 to 7,865 s each on 32 vCPUs (AMD EPYC, Intel Xeon).", "r²SCAN relaxation and single point of a guest at one site, in VASP, 5 runs (240 atoms): 8,048 to 24,210 s each on 32 vCPUs (AMD EPYC, Intel Xeon).", "HSE06 single points on r²SCAN's structures, in VASP, 3 runs (240 atoms): 4,353 to 5,585 s each on 32 vCPUs (AMD EPYC).", "PBEsol search for the perfect crystal's volume, in VASP (2 atoms): 15 s on 16 vCPUs (AMD EPYC).", "PBEsol single points on r²SCAN's structures, in VASP, 3 runs (240 atoms): 8,492 to 9,541 s each on 32 vCPUs (AMD EPYC)."]}